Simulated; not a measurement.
{"series": "Adsorption of HCl on layered materials", "what_changes": "the material", "about": "These values are gathered from the members' own records, and the series may have further members that aren't given here. A pair of members is compared in the methods that have both. The methods disagree on it if two put it in opposite orders, each by more than any stated margin, and it's otherwise too close to tell if one is within that margin. Signs are counted likewise. A percentage is null where the mean size is within the margin. Agreement between methods doesn't show that they're right.", "quantities": [{"quantity": "adsorption energy, in eV", "methods_and_checks": ["Plane-wave PAW DFT, with one adsorbate in a periodic slab's cell. A learned potential proposed the poses, r²SCAN+rVV10 relaxed the best, and the other functionals took its lowest structure, which they relaxed again on metals and left as it was elsewhere, so another form may be lower in them. Each value is for the lowest structure found in which the adsorbate stays whole, counted from the clean slab and the free adsorbate, and is negative for binding. A member that reacted in every start, or in effect in its lowest structure, is missing. Reactions weren't searched for and no barrier was calculated, so a member with no remark on a lower product may be only metastable too. Members can also differ in their cell, as each one's coverage shows, and unlike surfaces in their slab's thickness and in how fully they're ended."], "members": [{"member": "a free sheet of graphene", "note": "0.8 per nm²; no bond to the surface; its class is unchecked against measurements", "r²SCAN+rVV10": -0.16, "rev-vdW-DF2": -0.15, "RPBE-D3": -0.18}, {"member": "graphite(0001)", "note": "0.8 per nm²; no bond to the surface; its class is unchecked against measurements", "r²SCAN+rVV10": -0.18, "rev-vdW-DF2": -0.16, "RPBE-D3": -0.19}, {"member": "a free monolayer of h-BN", "note": "0.7 per nm²; hydrogen-bonded; its class is unchecked against measurements", "r²SCAN+rVV10": -0.19, "rev-vdW-DF2": -0.18, "RPBE-D3": -0.21, "HSE06-D3": -0.2, "ωB97M-V": -0.17}, {"member": "a free monolayer of MoS₂", "note": "0.7 per nm²; hydrogen-bonded; its class is unchecked against measurements", "r²SCAN+rVV10": -0.16, "rev-vdW-DF2": -0.16, "RPBE-D3": -0.19, "HSE06-D3": -0.23, "ωB97M-V": -0.16}, {"member": "a free monolayer of MoSe₂", "note": "0.7 per nm²; hydrogen-bonded; its class is unchecked against measurements", "r²SCAN+rVV10": -0.17, "rev-vdW-DF2": -0.16, "RPBE-D3": -0.19, "HSE06-D3": -0.24, "ωB97M-V": -0.16}, {"member": "a free monolayer of WS₂", "note": "0.7 per nm²; hydrogen-bonded; its class is unchecked against measurements", "r²SCAN+rVV10": -0.16, "rev-vdW-DF2": -0.16, "RPBE-D3": -0.19, "HSE06-D3": -0.24, "ωB97M-V": -0.16}, {"member": "a free monolayer of WSe₂", "note": "0.7 per nm²; hydrogen-bonded; its class is unchecked against measurements", "r²SCAN+rVV10": -0.16, "rev-vdW-DF2": -0.16, "RPBE-D3": -0.2, "HSE06-D3": -0.25, "ωB97M-V": -0.16}], "agreement": {"margin": 0.05, "all methods": {"on_each_member's_sign": {"agree": 7, "disagree": 0}, "on_each_pair's_order": {"agree": 0, "disagree": 0, "too_close_to_tell": 21}}, "rev-vdW-DF2 against r²SCAN+rVV10": {"on_each_member's_sign": {"agree": 7, "disagree": 0}, "on_each_pair's_order": {"agree": 0, "disagree": 0, "too_close_to_tell": 21}, "mean_difference": 0.00714, "mean_absolute_difference_as_percent_of_the_mean_size": 4.2, "mean_absolute_difference_in_changes_between_members_as_percent_of_their_mean_size": null}, "RPBE-D3 against r²SCAN+rVV10": {"on_each_member's_sign": {"agree": 7, "disagree": 0}, "on_each_pair's_order": {"agree": 0, "disagree": 0, "too_close_to_tell": 21}, "mean_difference": -0.0243, "mean_absolute_difference_as_percent_of_the_mean_size": 14.4, "mean_absolute_difference_in_changes_between_members_as_percent_of_their_mean_size": null}, "HSE06-D3 against r²SCAN+rVV10": {"on_each_member's_sign": {"agree": 5, "disagree": 0}, "on_each_pair's_order": {"agree": 0, "disagree": 0, "too_close_to_tell": 10}, "mean_difference": -0.064, "mean_absolute_difference_as_percent_of_the_mean_size": 38.1, "mean_absolute_difference_in_changes_between_members_as_percent_of_their_mean_size": null}, "ωB97M-V against r²SCAN+rVV10": {"on_each_member's_sign": {"agree": 5, "disagree": 0}, "on_each_pair's_order": {"agree": 0, "disagree": 0, "too_close_to_tell": 10}, "mean_difference": 0.006, "mean_absolute_difference_as_percent_of_the_mean_size": 3.6, "mean_absolute_difference_in_changes_between_members_as_percent_of_their_mean_size": null}}}]}